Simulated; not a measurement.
{"material": "Pnma Ca₂SiO₄(100) on R-3m KTbS₂(10-14)", "family": "junctions of semiconductors and insulators", "design": {"substrate": "KTbS2", "film": "Ca2SiO4", "fit": 1}, "method": "One abrupt interface between two stoichiometric slabs in vacuum, at 0 K, with the film strained to the substrate. Indices are on the axes of each space group's standard setting. Each crystal was relaxed beforehand in r²SCAN+rVV10 in VASP. The learned potential PET-MAD ranked its faces and endings, and with D3 chose the arrangement, and but for magnetic metals and some other magnets set the film's thinning and inner displacements and each slab's far face, which DFT holds as they are. r²SCAN+rVV10 in our DFT code (PAW, 480 eV, dipole correction) relaxed up to 6 Å on each side of the interface, and the same atoms of each slab alone, for up to three pairs of endings. The values are those of the pair with the highest work of separation less the cost of its two cuts, which is the potential's less what the bare slabs gain in DFT. Band edges are those of the unstrained bulk crystals in HSE06, plus any spin–orbit shift from r²SCAN in VASP, lined up by the atoms' potentials in each slab's middle, and followed to the interface along any field there.", "check_against_measurements": {"summary": "The valence offsets were compared with published measurements on 103 pairs, whatever face was measured, and the conduction offsets on 40, many of them derived from measured gaps. They were 0.91 and 0.93 eV off (root mean square). Half of the valence offsets were within 0.38 eV, but 19 missed by over 1 eV, and the worst by 3.9 eV. Sorted afterwards, those with a face that is said to be made neutral by a partly filled plane, or with a warning of a field, did no better than predicting no change, and those with a gap of over 6 eV were about 1.2 eV off. The work and the dipole are unchecked. About a fifth of the library was added after this comparison: most of its magnets, ordered alloys and semimetals, every crystal of over 24 atoms, and those with Pr, Nd or a noble gas.", "properties": {"valence offset": {"bar": "missed, with a mean error in a change of 0.92 eV, against a bar of 0.35 and 1.76 for predicting no change", "least_change_taken_as_resolved": "0.95 eV"}, "conduction offset": {"bar": "missed, with a mean error in a change of 0.70 eV, against a bar of 0.35 and 1.42 for predicting no change", "least_change_taken_as_resolved": "0.95 eV"}}}, "known_limit": "Where our DFT code holds a lanthanide's 4f shell in the core, it uses pslibrary's PAW files with an added f projector. That projector was set by agreement with VASP, so a repeat in VASP isn't wholly independent.", "warnings": ["The 4f electrons of Tb are held in the core, as for a trivalent atom, by pslibrary's PAW files with an added f projector that was set by agreement with VASP.", "Only those faces of Ca₂SiO₄ that have small cells were tried, so it may have one of lower energy.", "Nothing tests how far the two crystals would react in time, or whether this interface could be grown. Other faces, endings or oxygen contents can give very different values."], "substrate": {"formula": "KTbS2", "space_group": "R-3m", "lattice_lengths_A": [4.038, 4.038, 21.829], "face": "(10-14)", "cells_in_the_ending": 1, "outer_planes_before_relaxing": "KTbS, S at 0.4 Å, KTbS at 3.1 Å", "on_the_relaxed_bare_face": "each element's outermost atom lies at a depth of 0.0 Å for K, 0.0 Å for S and 0.4 Å for Tb", "hse06_gap_eV": 3.14, "r2scan_rvv10_gap_without_spin_orbit_coupling_eV": 2.6, "spin_orbit_coupling_included": true, "bare_ionisation_energy_eV": 5.38, "bare_electron_affinity_eV": 2.24}, "film": {"formula": "Ca2SiO4", "space_group": "Pnma", "lattice_lengths_A": [11.174, 6.745, 5.072], "face": "(100)", "cells_in_the_ending": 1, "outer_planes_before_relaxing": "Ca, O₂ at 0.6 Å, SiO at 1.4 Å, O at 2.0 Å", "on_the_relaxed_bare_face": "each element's outermost atom lies at a depth of 0.0 Å for Ca, 0.2 Å for O and 0.9 Å for Si", "note": "The lattice lengths are the unstrained crystal's, and the bare levels the strained film's.", "hse06_gap_eV": 5.93, "r2scan_rvv10_gap_without_spin_orbit_coupling_eV": 4.7, "spin_orbit_coupling_included": false, "bare_ionisation_energy_eV": 5.96, "bare_electron_affinity_eV": 0.03}, "fit": "3 cells of Ca₂SiO₄(100) on 3 of KTbS₂(10-14), with [01-1] along [20-2-1], in 104.7 Å² and 252 atoms; the film is strained by +4.3% and −2.2% in the plane and −0.9% along its normal", "values": {"valence_offset_eV": -1.88, "conduction_offset_eV": 0.91, "work_of_separation_J_per_m2": 0.69, "shortest_distance_across_A": 2.37, "interface_dipole_eV": -1.3, "alignment": "straddling (type I), with the lower conduction edge in KTbS₂ and the higher valence edge in KTbS₂"}, "standard_errors": {}, "definitions": {"valence_offset_eV": "The film's valence edge less the substrate's.", "conduction_offset_eV": "The film's conduction edge less the substrate's.", "work_of_separation_J_per_m2": "The energy to part the interface into two relaxed slabs, with the film still strained.", "shortest_distance_across_A": "The shortest distance between an atom of the substrate and one of the film.", "interface_dipole_eV": "How far joining raises the film's levels against the substrate's, from where a common vacuum level puts them."}, "search": ["the learned potential PET-MAD, with D3's dispersion, relaxed 32 placings, and has a work of separation of 0.75 J/m² for this one", "KTbS₂ ends, before relaxing and in one cell of its face, in KTbS, S at 0.4 Å, KTbS at 3.1 Å", "Ca₂SiO₄ ends, before relaxing and in one cell of its face, in Ca, O₂ at 0.6 Å, SiO at 1.4 Å, O at 2.0 Å", "the potential has no spin, and was given Y in place of Tb"], "other_endings": [], "bonding": "shortest distance across 2.37 Å (O–Tb, the film's atom first); contacts within 1.17 times their covalent radii and 0.7 Å of both atoms' shortest: O–Tb 1.9 per nm² at 2.37–2.38 Å, Ca–S 2.9 per nm² at 2.69–2.79 Å, O–K 2.9 per nm² at 2.70–3.10 Å, Ca–K 1.0 per nm² at 3.18 Å, Si–K 1.0 per nm² at 3.28 Å", "structure": {"cell_A": [[0.0, 8.642, 0.0], [-12.115, 0.0, 0.0], [0.0, 0.0, 53.76]], "symbols": "S K Tb S S K Tb S S K Tb S S K Tb S S K Tb S S K Tb S S K Tb S S K Tb S S K Tb S S K Tb S S K Tb S S K Tb S S K Tb S S K Tb S S K Tb S S K Tb S S K Tb S S K Tb S S K Tb S S K Tb S S K Tb S Ca O O Si O O Ca Ca O O Si O O Ca Ca O O Si O O Ca Ca O O Si O O Ca Ca O O Si O O Ca Ca O O Si O O Ca Ca O O Si O O Ca Ca O O Si O O Ca Ca O O Si O O Ca Ca O O Si O O Ca Ca O O Si O O Ca Ca O O Si O O Ca Ca O O Si O O Ca Ca O O Si O O Ca Ca O O Si O O Ca Ca O O Si O O Ca Ca O O Si O O Ca Ca O O Si O O Ca Ca O O Si O O Ca Ca O O Si O O Ca Ca O O Si O O Ca Ca O O Si O O Ca Ca O O Si O O Ca Ca O O Si O O Ca", "substrate_atoms": 84, "positions_from_the_learned_potential_A": [[-6.06, 8.43, 6.51], [-8.07, 5.93, 6.52], [-8.08, 1.52, 6.89], [-6.06, 3.44, 6.86], [-4.04, 1.64, 9.53], [-6.06, 7.82, 9.61], [-6.06, 3.56, 9.61], [-8.08, 5.41, 9.79], [-6.06, 3.53, 12.38], [-8.08, 1.09, 12.56], [-8.08, 5.42, 12.56], [-6.06, 7.3, 12.74], [-4.04, 5.42, 15.33], [-6.06, 2.98, 15.5], [-6.06, 7.3, 15.5], [-8.08, 0.54, 15.68], [-6.06, 7.31, 18.27], [-8.08, 4.87, 18.45], [-8.08, 0.55, 18.45], [-6.06, 2.43, 18.63], [-4.02, 0.54, 21.21], [-6.01, 6.75, 21.38], [-6.03, 2.4, 21.37], [-8.09, 4.3, 21.37], [-6.21, 2.49, 24.08], [-7.95, 0.0, 24.88], [-8.1, 4.43, 23.92], [-6.0, 6.08, 24.42], [-2.02, 8.43, 6.51], [-4.03, 5.93, 6.52], [-4.04, 1.52, 6.89], [-2.02, 3.44, 6.86], [-12.11, 1.64, 9.53], [-2.02, 7.82, 9.61], [-2.02, 3.56, 9.61], [-4.04, 5.41, 9.79], [-2.02, 3.53, 12.38], [-4.04, 1.09, 12.56], [-4.04, 5.42, 12.56], [-2.02, 7.3, 12.74], [-0.0, 5.42, 15.33], [-2.02, 2.98, 15.5], [-2.02, 7.3, 15.5], [-4.04, 0.54, 15.68], [-2.02, 7.31, 18.27], [-4.04, 4.87, 18.45], [-4.04, 0.55, 18.45], [-2.02, 2.43, 18.63], [-0.0, 0.54, 21.2], [-2.05, 6.71, 21.4], [-2.0, 2.47, 21.46], [-4.03, 4.25, 21.63], [-1.88, 2.43, 24.22], [-4.28, 0.17, 24.28], [-4.03, 4.15, 24.52], [-2.2, 6.22, 24.45], [-10.09, 8.43, 6.51], [-12.11, 5.93, 6.52], [-0.0, 1.52, 6.89], [-10.09, 3.44, 6.86], [-8.08, 1.64, 9.53], [-10.09, 7.82, 9.61], [-10.1, 3.56, 9.61], [-0.0, 5.41, 9.79], [-10.1, 3.53, 12.38], [-12.11, 1.09, 12.56], [-12.11, 5.42, 12.56], [-10.1, 7.3, 12.74], [-8.08, 5.42, 15.33], [-10.1, 2.98, 15.5], [-10.1, 7.3, 15.5], [-12.11, 0.54, 15.68], [-10.1, 7.31, 18.27], [-12.11, 4.87, 18.45], [-12.11, 0.55, 18.45], [-10.1, 2.43, 18.63], [-8.09, 0.55, 21.21], [-10.09, 6.77, 21.36], [-10.14, 2.4, 21.37], [-12.1, 4.32, 21.62], [-10.09, 2.52, 24.17], [-11.99, 8.56, 24.25], [-12.09, 4.53, 24.48], [-9.99, 6.2, 24.43], [-10.61, 6.65, 47.25], [-0.88, 2.33, 47.01], [-11.38, 0.06, 47.0], [-0.51, 0.89, 46.32], [-1.79, 8.6, 46.04], [-11.83, 5.77, 45.73], [-9.93, 0.74, 45.26], [-11.86, 3.5, 45.26], [-12.04, 1.31, 44.8], [-9.94, 7.12, 44.42], [-11.25, 6.18, 44.22], [-10.98, 4.76, 43.46], [-0.38, 6.91, 43.46], [-0.93, 0.58, 42.93], [-9.01, 7.78, 42.23], [-0.42, 2.58, 41.62], [-11.01, 0.4, 41.62], [-11.27, 1.85, 40.88], [-1.87, 8.56, 40.81], [-0.04, 5.55, 40.25], [-11.98, 7.83, 39.81], [-1.88, 2.07, 39.81], [-11.8, 1.46, 39.36], [-9.96, 7.1, 38.8], [-0.57, 5.16, 38.73], [-11.41, 4.43, 37.99], [-0.83, 6.61, 37.99], [-2.83, 7.88, 37.38], [-10.9, 6.44, 36.69], [-0.83, 2.29, 36.08], [-11.41, 0.11, 36.08], [-0.57, 0.84, 35.34], [-1.88, 8.54, 35.27], [-11.8, 5.79, 34.71], [-9.95, 0.63, 34.27], [-11.97, 3.51, 34.27], [-0.04, 1.23, 33.82], [-9.95, 7.12, 33.26], [-11.26, 6.17, 33.2], [-11.01, 4.72, 32.45], [-0.42, 6.9, 32.45], [-0.93, 0.58, 31.84], [-9.0, 7.77, 31.14], [-0.43, 2.58, 30.56], [-10.97, 0.5, 30.67], [-11.28, 1.85, 29.83], [-1.86, 8.53, 29.74], [-11.96, 5.42, 29.25], [-11.89, 7.73, 29.01], [-1.89, 2.07, 28.72], [-11.88, 1.34, 28.35], [-9.79, 7.22, 28.56], [-0.54, 5.16, 27.78], [-11.6, 4.33, 26.79], [-0.75, 6.68, 27.23], [-2.46, 7.86, 26.7], [-2.53, 3.77, 47.25], [-4.92, 8.09, 47.01], [-3.3, 5.82, 47.0], [-4.55, 6.65, 46.32], [-5.83, 5.72, 46.04], [-3.76, 2.89, 45.73], [-1.85, 6.5, 45.26], [-3.78, 0.62, 45.26], [-3.96, 7.07, 44.8], [-1.86, 4.24, 44.42], [-3.17, 3.3, 44.22], [-2.91, 1.88, 43.46], [-4.42, 4.03, 43.46], [-4.97, 6.35, 42.93], [-0.93, 4.9, 42.23], [-4.46, 8.34, 41.62], [-2.93, 6.16, 41.62], [-3.19, 7.61, 40.88], [-5.91, 5.68, 40.81], [-4.08, 2.67, 40.25], [-3.9, 4.95, 39.81], [-5.92, 7.83, 39.81], [-3.72, 7.22, 39.36], [-1.89, 4.22, 38.8], [-4.61, 2.28, 38.73], [-3.34, 1.55, 37.99], [-4.87, 3.73, 37.99], [-6.87, 5.0, 37.38], [-2.83, 3.56, 36.69], [-4.86, 8.05, 36.08], [-3.34, 5.88, 36.08], [-4.61, 6.61, 35.34], [-5.92, 5.66, 35.27], [-3.72, 2.91, 34.71], [-1.88, 6.39, 34.27], [-3.9, 0.63, 34.27], [-4.08, 6.99, 33.82], [-1.87, 4.24, 33.26], [-3.19, 3.29, 33.2], [-2.93, 1.84, 32.45], [-4.46, 4.02, 32.45], [-4.97, 6.34, 31.84], [-0.9, 4.84, 31.17], [-4.41, 8.33, 30.58], [-2.89, 6.16, 30.62], [-3.15, 7.58, 29.86], [-5.87, 5.66, 29.58], [-4.08, 2.66, 29.11], [-3.75, 4.87, 28.88], [-5.77, 8.07, 28.71], [-3.7, 7.13, 28.34], [-1.84, 4.25, 28.02], [-4.53, 2.26, 27.56], [-3.34, 1.29, 27.0], [-4.63, 3.75, 26.76], [-6.36, 5.36, 26.98], [-6.57, 0.89, 47.25], [-8.96, 5.21, 47.01], [-7.34, 2.94, 47.0], [-8.58, 3.77, 46.32], [-9.87, 2.84, 46.04], [-7.79, 0.0, 45.73], [-5.89, 3.62, 45.26], [-7.82, 6.38, 45.26], [-8.0, 4.19, 44.8], [-5.9, 1.36, 44.42], [-7.21, 0.42, 44.22], [-6.94, 7.64, 43.46], [-8.46, 1.15, 43.46], [-9.0, 3.47, 42.93], [-4.97, 2.02, 42.23], [-8.5, 5.46, 41.62], [-6.97, 3.28, 41.62], [-7.23, 4.73, 40.88], [-9.95, 2.8, 40.81], [-8.12, 8.43, 40.25], [-7.94, 2.07, 39.81], [-9.96, 4.95, 39.81], [-7.76, 4.34, 39.36], [-5.92, 1.34, 38.8], [-8.65, 8.05, 38.73], [-7.38, 7.32, 37.99], [-8.9, 0.85, 37.99], [-10.9, 2.12, 37.38], [-6.87, 0.68, 36.69], [-8.9, 5.17, 36.08], [-7.38, 3.0, 36.08], [-8.65, 3.73, 35.34], [-9.96, 2.78, 35.27], [-7.76, 0.02, 34.71], [-5.92, 3.51, 34.27], [-7.93, 6.39, 34.27], [-8.11, 4.11, 33.82], [-5.91, 1.36, 33.26], [-7.23, 0.41, 33.2], [-6.97, 7.6, 32.45], [-8.5, 1.14, 32.45], [-9.01, 3.46, 31.84], [-4.95, 2.01, 31.16], [-8.43, 5.43, 30.6], [-6.9, 3.3, 30.59], [-7.17, 4.72, 29.84], [-9.99, 2.8, 29.52], [-7.81, 8.63, 29.43], [-7.79, 2.1, 28.77], [-9.84, 5.04, 28.73], [-7.73, 4.31, 28.31], [-5.92, 1.47, 27.67], [-8.56, 8.1, 28.05], [-7.41, 7.26, 27.26], [-9.0, 0.79, 27.23], [-10.58, 2.25, 26.87]], "relaxed_positions_A": [[-6.06, 8.43, 6.51], [-8.07, 5.93, 6.52], [-8.08, 1.52, 6.89], [-6.06, 3.44, 6.86], [-4.04, 1.64, 9.53], [-6.06, 7.82, 9.61], [-6.06, 3.56, 9.61], [-8.08, 5.41, 9.79], [-6.06, 3.53, 12.38], [-8.08, 1.09, 12.56], [-8.08, 5.42, 12.56], [-6.06, 7.3, 12.74], [-4.04, 5.42, 15.33], [-6.06, 2.98, 15.5], [-6.06, 7.3, 15.5], [-8.08, 0.54, 15.68], [-6.06, 7.31, 18.27], [-8.08, 4.87, 18.45], [-8.08, 0.55, 18.45], [-6.06, 2.43, 18.63], [-4.02, 0.54, 21.22], [-6.02, 6.76, 21.38], [-6.03, 2.39, 21.38], [-8.09, 4.31, 21.37], [-6.2, 2.49, 24.11], [-7.95, 0.0, 24.9], [-8.1, 4.43, 23.93], [-6.0, 6.09, 24.44], [-2.02, 8.43, 6.51], [-4.03, 5.93, 6.52], [-4.04, 1.52, 6.89], [-2.02, 3.44, 6.86], [-12.11, 1.64, 9.53], [-2.02, 7.82, 9.61], [-2.02, 3.56, 9.61], [-4.04, 5.41, 9.79], [-2.02, 3.53, 12.38], [-4.04, 1.09, 12.56], [-4.04, 5.42, 12.56], [-2.02, 7.3, 12.74], [0.0, 5.42, 15.33], [-2.02, 2.98, 15.5], [-2.02, 7.3, 15.5], [-4.04, 0.54, 15.68], [-2.02, 7.31, 18.27], [-4.04, 4.87, 18.45], [-4.04, 0.55, 18.45], [-2.02, 2.43, 18.63], [-0.01, 0.54, 21.21], [-2.06, 6.72, 21.4], [-1.99, 2.47, 21.46], [-4.04, 4.26, 21.65], [-1.87, 2.44, 24.24], [-4.26, 0.17, 24.27], [-4.03, 4.15, 24.53], [-2.2, 6.23, 24.46], [-10.09, 8.43, 6.51], [-12.11, 5.93, 6.52], [-0.0, 1.52, 6.89], [-10.09, 3.44, 6.86], [-8.08, 1.64, 9.53], [-10.09, 7.82, 9.61], [-10.1, 3.56, 9.61], [-0.0, 5.41, 9.79], [-10.1, 3.53, 12.38], [-12.11, 1.09, 12.56], [-12.11, 5.42, 12.56], [-10.1, 7.3, 12.74], [-8.08, 5.42, 15.33], [-10.1, 2.98, 15.5], [-10.1, 7.3, 15.5], [-12.11, 0.54, 15.68], [-10.1, 7.31, 18.27], [-12.11, 4.87, 18.45], [-12.11, 0.55, 18.45], [-10.1, 2.43, 18.63], [-8.09, 0.55, 21.22], [-10.09, 6.78, 21.36], [-10.14, 2.4, 21.36], [-12.09, 4.33, 21.63], [-10.09, 2.52, 24.19], [-11.99, 8.56, 24.23], [-12.08, 4.54, 24.5], [-9.99, 6.23, 24.45], [-10.61, 6.65, 47.27], [-0.88, 2.33, 47.02], [-11.38, 0.05, 47.02], [-0.51, 0.88, 46.34], [-1.79, 8.6, 46.06], [-11.83, 5.76, 45.75], [-9.93, 0.74, 45.28], [-11.86, 3.49, 45.28], [-12.04, 1.31, 44.82], [-9.94, 7.11, 44.44], [-11.25, 6.18, 44.23], [-10.98, 4.76, 43.48], [-0.38, 6.9, 43.47], [-0.93, 0.58, 42.95], [-9.01, 7.77, 42.25], [-0.42, 2.57, 41.64], [-11.01, 0.4, 41.64], [-11.27, 1.84, 40.9], [-1.88, 8.55, 40.83], [-0.04, 5.54, 40.27], [-11.98, 7.82, 39.83], [-1.88, 2.06, 39.82], [-11.8, 1.46, 39.38], [-9.96, 7.09, 38.82], [-0.57, 5.16, 38.75], [-11.42, 4.43, 38.01], [-0.83, 6.61, 38.01], [-2.83, 7.87, 37.4], [-10.91, 6.43, 36.71], [-0.83, 2.29, 36.1], [-11.42, 0.11, 36.1], [-0.57, 0.84, 35.36], [-1.88, 8.53, 35.29], [-11.8, 5.78, 34.73], [-9.96, 0.62, 34.29], [-11.97, 3.5, 34.29], [-0.04, 1.22, 33.84], [-9.95, 7.11, 33.28], [-11.27, 6.17, 33.21], [-11.01, 4.72, 32.47], [-0.42, 6.9, 32.47], [-0.93, 0.57, 31.86], [-9.0, 7.77, 31.15], [-0.44, 2.58, 30.58], [-10.98, 0.5, 30.7], [-11.28, 1.85, 29.84], [-1.86, 8.52, 29.75], [-11.95, 5.43, 29.28], [-11.89, 7.73, 29.03], [-1.89, 2.06, 28.74], [-11.87, 1.34, 28.36], [-9.79, 7.21, 28.6], [-0.53, 5.15, 27.81], [-11.59, 4.33, 26.82], [-0.75, 6.67, 27.26], [-2.47, 7.85, 26.72], [-2.53, 3.77, 47.27], [-4.92, 8.09, 47.02], [-3.31, 5.81, 47.02], [-4.55, 6.65, 46.34], [-5.83, 5.72, 46.06], [-3.76, 2.88, 45.75], [-1.85, 6.5, 45.28], [-3.79, 0.61, 45.28], [-3.96, 7.07, 44.82], [-1.86, 4.23, 44.44], [-3.17, 3.3, 44.23], [-2.91, 1.87, 43.48], [-4.42, 4.02, 43.47], [-4.97, 6.34, 42.95], [-0.93, 4.89, 42.25], [-4.46, 8.34, 41.64], [-2.93, 6.16, 41.64], [-3.19, 7.61, 40.9], [-5.91, 5.67, 40.83], [-4.08, 2.66, 40.27], [-3.9, 4.94, 39.83], [-5.92, 7.82, 39.82], [-3.72, 7.22, 39.38], [-1.89, 4.21, 38.82], [-4.61, 2.28, 38.75], [-3.34, 1.55, 38.01], [-4.87, 3.73, 38.01], [-6.87, 4.99, 37.4], [-2.83, 3.55, 36.71], [-4.87, 8.05, 36.1], [-3.34, 5.87, 36.1], [-4.61, 6.6, 35.36], [-5.92, 5.65, 35.29], [-3.72, 2.9, 34.73], [-1.88, 6.38, 34.29], [-3.9, 0.62, 34.29], [-4.08, 6.99, 33.84], [-1.87, 4.23, 33.28], [-3.19, 3.29, 33.21], [-2.93, 1.84, 32.47], [-4.46, 4.02, 32.47], [-4.97, 6.34, 31.86], [-0.9, 4.83, 31.18], [-4.41, 8.32, 30.6], [-2.89, 6.15, 30.64], [-3.16, 7.57, 29.88], [-5.87, 5.66, 29.61], [-4.07, 2.66, 29.14], [-3.76, 4.87, 28.89], [-5.78, 8.07, 28.74], [-3.71, 7.13, 28.36], [-1.83, 4.24, 28.07], [-4.54, 2.26, 27.58], [-3.36, 1.28, 27.02], [-4.63, 3.75, 26.79], [-6.37, 5.36, 27.0], [-6.57, 0.89, 47.27], [-8.96, 5.21, 47.02], [-7.34, 2.93, 47.02], [-8.59, 3.76, 46.34], [-9.87, 2.84, 46.06], [-7.8, -0.0, 45.75], [-5.89, 3.62, 45.28], [-7.82, 6.37, 45.28], [-8.0, 4.19, 44.82], [-5.9, 1.35, 44.44], [-7.21, 0.41, 44.23], [-6.95, 7.64, 43.48], [-8.46, 1.14, 43.47], [-9.0, 3.46, 42.95], [-4.97, 2.01, 42.25], [-8.5, 5.46, 41.64], [-6.97, 3.28, 41.64], [-7.23, 4.72, 40.9], [-9.95, 2.79, 40.83], [-8.12, 8.43, 40.27], [-7.94, 2.06, 39.83], [-9.96, 4.94, 39.82], [-7.76, 4.34, 39.38], [-5.92, 1.33, 38.82], [-8.65, 8.04, 38.75], [-7.38, 7.31, 38.01], [-8.9, 0.85, 38.01], [-10.91, 2.11, 37.4], [-6.87, 0.67, 36.71], [-8.9, 5.17, 36.1], [-7.38, 2.99, 36.1], [-8.65, 3.72, 35.36], [-9.96, 2.77, 35.29], [-7.76, 0.02, 34.73], [-5.92, 3.5, 34.29], [-7.94, 6.38, 34.29], [-8.11, 4.11, 33.84], [-5.91, 1.35, 33.28], [-7.23, 0.4, 33.21], [-6.97, 7.6, 32.47], [-8.5, 1.14, 32.47], [-9.01, 3.46, 31.86], [-4.96, 2.01, 31.17], [-8.43, 5.42, 30.62], [-6.9, 3.3, 30.61], [-7.17, 4.72, 29.86], [-9.99, 2.8, 29.56], [-7.81, 8.64, 29.45], [-7.8, 2.1, 28.78], [-9.85, 5.03, 28.75], [-7.73, 4.31, 28.33], [-5.93, 1.48, 27.71], [-8.56, 8.09, 28.07], [-7.41, 7.26, 27.29], [-9.01, 0.78, 27.25], [-10.58, 2.25, 26.87]], "largest_force_eV_per_A": 0.057}, "run_times": ["structure search with the learned potential PET-MAD and D3 (252 atoms): 806 s on 16 vCPUs (AMD EPYC).", "r²SCAN+rVV10 potentials and edges of a bulk crystal in our DFT code, 2 runs (4 to 28 atoms): 4 to 15 s each on 16 vCPUs (AMD EPYC).", "HSE06 band edges of a bulk crystal in our DFT code (4 atoms): 38 s on 16 vCPUs (Intel Xeon).", "HSE06 band edges of a bulk crystal in our DFT code (28 atoms): 21 s on 60 vCPUs (AMD EPYC).", "r²SCAN+rVV10 relaxation of a slab in our DFT code, 3 runs (84 to 252 atoms): 60 to 958 s each on 16 vCPUs (AMD EPYC, Intel Xeon).", "r²SCAN+rVV10 single point of a slab in our DFT code, 3 runs (84 to 252 atoms): 155 to 455 s each on 16 vCPUs (AMD EPYC, Intel Xeon)."]}